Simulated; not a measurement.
{"formula": "Pt15AlSn4", "space_group": "P4/mmm", "property": "plasma frequency and Fermi velocity", "method": {"name": "r²SCAN", "program": "The DFT code and BoltzTraP2 26.3.1", "known_error": "In our tests on 28 metals, its plasma frequencies missed the measured ones by 13% in the median and were mostly too high, most of all in the magnets Fe and FeSn, at 1.7 and 2.6 times the measured."}, "notes": ["BoltzTraP2 interpolated the bands from 180 irreducible k-points. The sums over the Fermi surface are at 300 K, without spin–orbit coupling. The plasma frequency is Drude's, unscreened. All electrons are taken to have one mean free path λ, which isn't calculated. Correlations that make electrons heavier are left out."], "structure": {"cell": {"a": 3.996, "c": 20.022}, "sites": [["Pt", "1a", 0, 0, 0], ["Pt", "2e", 0, 0.5, 0.5], ["Pt", "2g", 0, 0, 0.1962], ["Pt", "2g", 0, 0, 0.3987], ["Pt", "4i", 0, 0.5, 0.0934], ["Pt", "4i", 0, 0.5, 0.2971], ["Al", "1c", 0.5, 0.5, 0], ["Sn", "2h", 0.5, 0.5, 0.1943], ["Sn", "2h", 0.5, 0.5, 0.3982]], "relaxed_in": "r²SCAN", "starting_structure": "a guess, made by putting other elements into a known structure and scaling its cell"}, "values": {"plasma_frequency_eV": 1.98, "rms_fermi_velocity_1e5_m_per_s": 2.78, "resistivity_times_mean_free_path_1e-16_ohm_m2": 38.0, "lowest_plasma_frequency_eV": 1.01, "highest_plasma_frequency_eV": 2.31, "resistivity_times_mean_free_path_along_best_axis_1e-16_ohm_m2": 27.8, "resistivity_times_mean_free_path_along_worst_axis_1e-16_ohm_m2": 145}, "ground_state": {"method": "r²SCAN", "program": "dft", "energy_above_hull_meV_per_atom": 0, "magnetic_order": "none"}, "notes_on_the_results": {"notes": ["The plasma frequency is 2.31 eV in the ab plane and 1.01 along c, with a root mean square of 1.98. On their own k-mesh, these sums have 0.31 states per eV and atom at the Fermi level.", "The resistivity times λ is 27.8 × 10⁻¹⁶ Ω m² in the ab plane and 145 along c, with a harmonic mean of 38.0.", "The remaining notes are on the crystal's structure and ground state.", "Spin–orbit coupling takes the ground state's density of states at the Fermi level from 0.31 to 0.39 per eV per atom."]}, "run_times": {"this_property": ["r²SCAN single point with band energies, 5 runs (20 atoms, 144 k-points): from 15 s (bands at 40 k-points) to 1.7 min (bands at 320 k-points) on 16 vCPUs (Intel Xeon), summing to 4.5 min.", "BoltzTraP2, band interpolation and Boltzmann transport, 3 runs (20 atoms, 12 bands): from 3 s (40 irreducible k-points) to 4 s (180 irreducible k-points) on 4 vCPUs (AMD EPYC), summing to 10 s.", "Together these used 73 vCPU-minutes."]}}